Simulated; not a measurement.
{"material": "Fd-3m ScNi₂(110) on Fd-3m Si(110)", "family": "metals on semiconductors and insulators", "design": {"substrate": "Si", "film": "ScNi2", "fit": 1}, "method": "One abrupt interface between two stoichiometric slabs in vacuum, at 0 K, with the film strained to the substrate. Indices are on the axes of each space group's standard setting. Each crystal was relaxed beforehand in r²SCAN+rVV10 in VASP. The learned potential PET-MAD ranked its faces and endings, and with D3 chose the arrangement, and but for magnetic metals and some other magnets set the film's thinning and inner displacements and each slab's far face, which DFT holds as they are. r²SCAN+rVV10 in our DFT code (PAW, 480 eV, dipole correction) relaxed up to 6 Å on each side of the interface, and the same atoms of each slab alone, for up to three pairs of endings. The values are those of the pair with the highest work of separation less the cost of its two cuts, which is the potential's less what the bare slabs gain in DFT. Band edges are those of the unstrained bulk crystals in HSE06, plus any spin–orbit shift from r²SCAN in VASP, lined up by the atoms' potentials in each slab's middle, and followed to the interface along any field there.", "check_against_measurements": {"summary": "The barriers were compared with published measurements on 249 pairs, whatever face was measured and with a pair's two barriers related by its measured gap, and were 0.45 eV off for electrons and 0.53 for holes (root mean square), with the largest misses on wide gaps. Their differences between two substrates under one metal beat predicting none, though for electrons only narrowly without the gaps of over 5 eV, but those between two metals on one substrate didn't: they were 0.44 eV off against 0.38, though 70% of those measured at 0.2 eV or more had the right sign. The works were compared with those of 62 pairs, mostly from liquid drops on ceramics or glass and then raised by 28% (the median by which the solid metals' calculated surface energies exceed their liquids' measured surface tensions), and were 0.76 J/m² too high on average, most of all on nitrides, SiC and diamond, and their differences were worse than predicting none (1.04 against 0.54 J/m²). The dipole is unchecked. Where two metals' barriers were calculated to differ by 0.65 eV or more, the measured difference was typically a third of that, so a ranking of metals is the calculation's, and may not hold in real contacts. The 25 electron barriers that were calculated at 0.6 eV or less, with 1.5 eV or more for holes, were 0.5 eV too low on average. About a fifth of the library was added after this comparison: most of its magnets, ordered alloys and semimetals, every crystal of over 24 atoms, and those with Pr, Nd or a noble gas. Eleven electron barriers with those metals, seven of them Cr's, were then 0.77 eV off, or 0.43 without Cr on BN, which was 2.2 eV too low. Three more were stopped unfinished.", "properties": {"electron barrier": {"bar": "missed, with an error in a change of substrate of 0.63 eV, against a bar of 0.40 and 1.31 for predicting no change", "least_change_taken_as_resolved": "0.65 eV"}, "hole barrier": {"bar": "missed, with an error in a change of substrate of 0.80 eV, against a bar of 0.40 and 1.71 for predicting no change", "least_change_taken_as_resolved": "0.8 eV"}}, "failed": {"a barrier's change between two metals on one substrate": "an error of 0.44 eV, against a bar of 0.40 and 0.38 for predicting no change", "work of separation": "an error in a change of 1.04 J/m², against a bar of 0.45 and 0.54 for predicting no change"}}, "known_limit": "Against measurements of liquid metals on crystals with a gap, this method's works of separation did worse than predicting no change. They are those of ideal, clean faces, and can be many times the measured ones, above all on diamond, SiC and nitrides. Our DFT code often warns that a k-mesh, which is shifted off Γ, lacks the crystal's symmetry. For 107 bulk crystals with that warning, the HSE06 gaps were within 0.1 eV of VASP's. Its effect on the slabs is untested.", "warnings": ["Nothing tests how far the two crystals would react in time, or whether this interface could be grown. Other faces, endings or oxygen contents can give very different values."], "caution": "Some of these results are doubtful; see the notes after them.", "substrate": {"formula": "Si", "space_group": "Fd-3m", "lattice_lengths_A": [5.431, 5.431, 5.431], "face": "(110)", "cells_in_the_ending": 1, "outer_planes_before_relaxing": "Si₂, Si₂ at 1.9 Å", "hse06_gap_eV": 1.12, "r2scan_rvv10_gap_without_spin_orbit_coupling_eV": 0.72, "spin_orbit_coupling_included": false, "bare_ionisation_energy_eV": 5.53, "bare_electron_affinity_eV": 4.42}, "film": {"formula": "ScNi2", "space_group": "Fd-3m", "lattice_lengths_A": [6.838, 6.838, 6.838], "face": "(110)", "cells_in_the_ending": 1, "outer_planes_before_relaxing": "Ni₂, Sc₂Ni₂ at 1.2 Å, Ni₂ at 2.4 Å", "on_the_relaxed_bare_face": "each element's outermost atom lies at a depth of 0.0 Å for Ni and 1.0 Å for Sc", "note": "The lattice lengths are the unstrained crystal's, and the bare levels the strained film's.", "bare_work_function_eV": 4.29}, "fit": "2 cells of ScNi₂(110) on 3 of Si(110), with [001] along [1-1-2], in 62.6 Å² and 138 atoms; the film is strained by −2.7% and −2.7% in the plane and +2.4% along its normal", "values": {"electron_barrier_eV": 0.6, "hole_barrier_eV": 0.51, "work_of_separation_J_per_m2": 4.13, "shortest_distance_across_A": 2.2, "interface_dipole_eV": -0.73}, "standard_errors": {}, "definitions": {"electron_barrier_eV": "The substrate's conduction edge less the Fermi level.", "hole_barrier_eV": "The Fermi level less the substrate's valence edge.", "work_of_separation_J_per_m2": "The energy to part the interface into two relaxed slabs, with the film still strained.", "shortest_distance_across_A": "The shortest distance between an atom of the substrate and one of the film.", "interface_dipole_eV": "How far joining raises the film's levels against the substrate's, from where a common vacuum level puts them."}, "search": ["the learned potential PET-MAD, with D3's dispersion, relaxed 30 placings of 3 pairs of endings, and has a work of separation of 4.37 J/m² for this one", "Si ends, before relaxing and in one cell of its face, in Si₂, Si₂ at 1.9 Å", "ScNi₂ ends, before relaxing and in one cell of its face, in Ni₂, Sc₂Ni₂ at 1.2 Å, Ni₂ at 2.4 Å", "the far face of Si, away from the interface, is capped with hydrogen, which the count of atoms includes"], "other_endings": ["in the same DFT with ScNi₂ ending in Ni, Sc₂Ni₂ at 1.2 Å, Ni₂ at 2.4 Å (the cut goes through a plane of Ni₂, and leaves it partly filled, with Ni), which ranks 0.61 J/m² behind: electron barrier 0.64 eV, hole barrier 0.47 eV, dipole −0.98 eV and work of separation 3.50 J/m², with a bare work function of 4.08 eV for ScNi₂ and Ni–Si nearest across (its joined cell's furthest atom, of Si, moved 1.11 Å; less sure, for states deep in a bare slab's gap)", "in the same DFT with ScNi₂ ending in Sc₂Ni₂, Ni₂ at 1.2 Å, Sc₂Ni₂ at 2.4 Å, which ranks 0.96 J/m² behind: electron barrier 0.69 eV, hole barrier 0.43 eV, dipole −1.50 eV and work of separation 3.17 J/m², with a bare work function of 3.60 eV for ScNi₂ and Ni–Si nearest across (its joined cell's furthest atom, of Si, moved 0.84 Å; less sure, for states deep in a bare slab's gap)"], "bonding": "shortest distance across 2.20 Å (Ni–Si, the film's atom first); contacts within 1.17 times their covalent radii and 0.7 Å of both atoms' shortest: Ni–Si 36.8 per nm² at 2.20–2.67 Å, Sc–Si 14.4 per nm² at 2.69–2.94 Å", "structure": {"cell_A": [[3.84, 5.431, 0.0], [-7.681, 5.431, 0.0], [0.0, 0.0, 48.0]], "symbols": "Si Si Si Si Si Si Si Si Si Si Si Si Si Si Si Si Si Si Si Si Si Si Si Si H H Si Si Si Si Si Si Si Si Si Si Si Si Si Si Si Si Si Si Si Si Si Si Si Si H H Si Si Si Si Si Si Si Si Si Si Si Si Si Si Si Si Si Si Si Si Si Si Si Si H H Sc Sc Ni Ni Ni Ni Sc Sc Ni Ni Ni Ni Sc Sc Ni Ni Ni Ni Sc Sc Ni Ni Ni Ni Sc Sc Ni Ni Ni Ni Sc Sc Ni Ni Ni Ni Sc Sc Ni Ni Ni Ni Sc Sc Ni Ni Ni Ni Sc Sc Ni Ni Ni Ni Sc Sc Ni Ni Ni Ni", "substrate_atoms": 78, "positions_from_the_learned_potential_A": [[-3.83, 6.79, 8.07], [-1.91, 5.45, 8.07], [-5.75, 4.08, 9.96], [-3.83, 8.15, 9.97], [-3.84, 6.79, 11.88], [-1.92, 5.44, 11.88], [-1.92, 9.5, 13.79], [-3.84, 8.15, 13.79], [-3.84, 6.79, 15.71], [-1.92, 5.43, 15.71], [-5.76, 4.07, 17.63], [-3.84, 8.15, 17.63], [-3.84, 6.79, 19.55], [-1.92, 5.43, 19.55], [-1.92, 9.5, 21.47], [-3.84, 8.15, 21.47], [-3.84, 6.79, 23.39], [-1.92, 5.43, 23.39], [-1.95, 9.44, 25.24], [-3.87, 8.12, 25.34], [-3.86, 6.67, 27.2], [-1.83, 5.47, 27.24], [-5.76, 4.15, 29.01], [-4.35, 6.91, 29.46], [-3.83, 7.65, 6.85], [-1.91, 4.58, 6.85], [0.01, 1.35, 8.07], [-5.75, 5.45, 8.07], [1.93, 4.08, 9.96], [0.01, 2.72, 9.97], [0.0, 1.36, 11.88], [-5.76, 5.44, 11.88], [1.92, 4.07, 13.79], [0.0, 2.72, 13.79], [0.0, 1.36, 15.71], [-5.76, 5.43, 15.71], [1.92, 4.07, 17.63], [0.0, 2.72, 17.63], [-0.0, 1.36, 19.55], [-5.76, 5.43, 19.55], [1.92, 4.07, 21.47], [0.0, 2.72, 21.47], [0.0, 1.36, 23.39], [-5.76, 5.43, 23.39], [1.93, 4.08, 25.32], [-0.01, 2.75, 25.33], [0.07, 1.52, 27.32], [-5.83, 5.41, 27.07], [1.73, 4.05, 29.24], [0.04, 2.02, 29.97], [0.01, 2.22, 6.85], [-5.75, 4.58, 6.85], [0.01, 6.79, 8.07], [1.93, 5.45, 8.07], [-1.91, 4.08, 9.96], [-3.83, 2.72, 9.97], [0.0, 6.79, 11.88], [1.92, 5.44, 11.88], [-1.92, 4.07, 13.79], [0.0, 8.15, 13.79], [-0.0, 6.79, 15.71], [1.92, 5.43, 15.71], [-1.92, 4.07, 17.63], [-3.84, 2.72, 17.63], [-0.0, 6.79, 19.55], [1.92, 5.43, 19.55], [-1.92, 4.07, 21.47], [-3.84, 2.72, 21.47], [0.0, 6.79, 23.39], [1.92, 5.43, 23.39], [-1.91, 4.11, 25.32], [-3.82, 2.75, 25.27], [0.09, 6.84, 27.19], [1.94, 5.38, 27.26], [-1.68, 4.45, 29.35], [-3.65, 2.8, 29.04], [0.01, 7.65, 6.85], [1.93, 4.58, 6.85], [-6.13, 5.54, 41.15], [2.34, 5.29, 41.15], [0.03, 4.06, 40.97], [-5.74, 8.13, 40.98], [-0.03, 1.94, 40.05], [-3.76, 8.9, 40.05], [1.47, 4.07, 38.68], [-5.26, 6.76, 38.68], [-7.66, 5.42, 38.75], [-1.9, 1.34, 38.75], [-3.81, 8.82, 37.51], [0.02, 2.01, 37.51], [-6.2, 5.43, 36.28], [2.41, 5.4, 36.28], [0.03, 4.06, 36.28], [-5.74, 8.13, 36.28], [0.03, 2.06, 35.02], [-3.83, 8.84, 35.08], [1.46, 4.05, 33.79], [-5.26, 6.77, 33.85], [-7.64, 5.46, 33.81], [-1.88, 1.37, 33.8], [-3.89, 8.84, 32.65], [0.02, 2.06, 32.47], [-6.14, 5.46, 31.39], [2.41, 5.41, 31.44], [0.02, 4.05, 30.91], [-5.71, 8.06, 31.07], [3.64, 5.48, 28.92], [-3.71, 8.93, 30.2], [-2.29, 2.82, 41.15], [-1.5, 8.01, 41.15], [-3.81, 6.77, 40.97], [-1.9, 5.41, 40.98], [-3.87, 4.65, 40.05], [0.08, 6.18, 40.05], [-2.37, 6.78, 38.68], [-1.42, 4.05, 38.68], [-3.81, 2.7, 38.75], [-5.74, 4.06, 38.75], [0.03, 6.1, 37.51], [-3.82, 4.73, 37.51], [-2.36, 2.72, 36.28], [-1.43, 8.11, 36.28], [-3.81, 6.77, 36.28], [-1.9, 5.41, 36.28], [-3.83, 4.7, 35.08], [0.05, 6.08, 35.05], [-2.35, 6.8, 33.87], [-1.42, 4.06, 33.83], [0.0, 8.09, 33.82], [-1.91, 9.48, 33.83], [0.05, 6.01, 32.58], [-3.81, 4.71, 32.67], [-2.38, 2.75, 31.43], [-1.5, 7.97, 31.25], [-3.77, 6.78, 31.58], [-1.88, 5.39, 31.43], [-3.88, 4.75, 30.21], [0.15, 6.24, 30.08]], "relaxed_positions_A": [[-3.83, 6.79, 8.07], [-1.91, 5.45, 8.07], [-5.75, 4.08, 9.96], [-3.83, 8.15, 9.97], [-3.84, 6.79, 11.88], [-1.92, 5.44, 11.88], [-1.92, 9.5, 13.79], [-3.84, 8.15, 13.79], [-3.84, 6.79, 15.71], [-1.92, 5.43, 15.71], [-5.76, 4.07, 17.63], [-3.84, 8.15, 17.63], [-3.84, 6.79, 19.55], [-1.92, 5.43, 19.55], [-1.92, 9.5, 21.47], [-3.84, 8.15, 21.47], [-3.84, 6.79, 23.39], [-1.92, 5.43, 23.39], [-1.95, 9.45, 25.24], [-3.86, 8.12, 25.34], [-3.85, 6.68, 27.22], [-1.82, 5.47, 27.26], [-5.75, 4.12, 29.01], [-4.37, 6.91, 29.5], [-3.83, 7.65, 6.85], [-1.91, 4.58, 6.85], [0.01, 1.35, 8.07], [-5.75, 5.45, 8.07], [1.93, 4.08, 9.96], [0.01, 2.72, 9.97], [0.0, 1.36, 11.88], [-5.76, 5.44, 11.88], [1.92, 4.07, 13.79], [0.0, 2.72, 13.79], [0.0, 1.36, 15.71], [-5.76, 5.43, 15.71], [1.92, 4.07, 17.63], [0.0, 2.72, 17.63], [0.0, 1.36, 19.55], [-5.76, 5.43, 19.55], [1.92, 4.07, 21.47], [0.0, 2.72, 21.47], [0.0, 1.36, 23.39], [-5.76, 5.43, 23.39], [1.93, 4.07, 25.32], [-0.02, 2.73, 25.34], [0.08, 1.53, 27.37], [-5.82, 5.42, 27.08], [1.67, 4.05, 29.27], [0.05, 2.0, 30.01], [0.01, 2.22, 6.85], [-5.75, 4.58, 6.85], [0.01, 6.79, 8.07], [1.93, 5.45, 8.07], [-1.91, 4.08, 9.96], [-3.83, 2.72, 9.97], [0.0, 6.79, 11.88], [1.92, 5.44, 11.88], [-1.92, 4.07, 13.79], [0.0, 8.15, 13.79], [0.0, 6.79, 15.71], [1.92, 5.43, 15.71], [-1.92, 4.07, 17.63], [-3.84, 2.72, 17.63], [0.0, 6.79, 19.55], [1.92, 5.43, 19.55], [-1.92, 4.07, 21.47], [-3.84, 2.72, 21.47], [0.0, 6.79, 23.39], [1.92, 5.43, 23.39], [-1.9, 4.11, 25.33], [-3.81, 2.76, 25.27], [0.1, 6.85, 27.18], [1.92, 5.36, 27.28], [-1.69, 4.49, 29.39], [-3.68, 2.8, 29.05], [0.01, 7.65, 6.85], [1.93, 4.58, 6.85], [-6.11, 5.52, 41.2], [2.35, 5.28, 41.2], [0.04, 4.05, 41.03], [-5.72, 8.12, 41.03], [-0.02, 1.92, 40.11], [-3.75, 8.88, 40.11], [1.48, 4.05, 38.74], [-5.25, 6.75, 38.73], [-7.64, 5.4, 38.8], [-1.89, 1.33, 38.8], [-3.8, 8.81, 37.56], [0.03, 2.0, 37.57], [-6.19, 5.42, 36.34], [2.42, 5.39, 36.34], [0.04, 4.05, 36.34], [-5.73, 8.12, 36.34], [0.04, 2.04, 35.07], [-3.81, 8.84, 35.12], [1.47, 4.05, 33.84], [-5.27, 6.76, 33.89], [-7.63, 5.45, 33.84], [-1.87, 1.35, 33.85], [-3.89, 8.82, 32.69], [0.04, 2.07, 32.52], [-6.14, 5.46, 31.41], [2.4, 5.4, 31.47], [0.0, 4.05, 30.93], [-5.71, 8.06, 31.11], [3.57, 5.48, 28.95], [-3.71, 8.94, 30.21], [-2.27, 2.81, 41.2], [-1.49, 8.0, 41.2], [-3.8, 6.76, 41.03], [-1.88, 5.4, 41.03], [-3.86, 4.64, 40.11], [0.09, 6.17, 40.11], [-2.36, 6.77, 38.74], [-1.41, 4.04, 38.73], [-3.8, 2.69, 38.8], [-5.73, 4.05, 38.8], [0.04, 6.09, 37.56], [-3.81, 4.72, 37.57], [-2.35, 2.71, 36.34], [-1.42, 8.1, 36.34], [-3.8, 6.76, 36.34], [-1.89, 5.4, 36.34], [-3.82, 4.7, 35.12], [0.07, 6.08, 35.1], [-2.34, 6.8, 33.91], [-1.41, 4.04, 33.89], [0.01, 8.08, 33.86], [-1.9, 9.46, 33.86], [0.06, 5.99, 32.63], [-3.81, 4.71, 32.71], [-2.39, 2.77, 31.46], [-1.51, 7.98, 31.27], [-3.76, 6.78, 31.61], [-1.87, 5.43, 31.48], [-3.88, 4.77, 30.23], [0.16, 6.26, 30.14]], "largest_force_eV_per_A": 0.019}, "notes_on_the_results": {"warnings": ["Alone, the slab of Si has states deep in its gap, as a face that isn't fully reconstructed does. Its bare levels, the dipole and the work may therefore be far from a real surface's, and so may the line-up where the crystals hardly bond.", "The joined cell has rearranged, moving an atom of Si in Si by 1.4 Å and an atom of Ni in ScNi₂ by 2.3 Å, and another search could end elsewhere.", "The crystals have begun to react or mix, and the values include that. These atoms have lost at least half of their shortest bonds to their own crystal, and are bonded to the other: 1 Ni of ScNi₂ (from Ni to Si)."]}, "run_times": ["structure search with the learned potential PET-MAD and D3 (138 atoms): 360 s on 16 vCPUs (AMD EPYC).", "r²SCAN+rVV10 potentials and edges of a bulk crystal in our DFT code (2 atoms): 5 s on 16 vCPUs (Intel Xeon).", "HSE06 band edges of a bulk crystal in our DFT code (2 atoms): 6 s on 16 vCPUs (Intel Xeon).", "r²SCAN+rVV10 relaxation of a slab in our DFT code, 7 runs (60 to 138 atoms): 88 to 630 s each on 16 vCPUs (AMD EPYC, Intel Xeon).", "r²SCAN+rVV10 single point of a slab in our DFT code, 7 runs (60 to 138 atoms): 107 to 551 s each on 16 vCPUs (AMD EPYC, Intel Xeon)."]}